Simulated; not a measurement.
{"material": "amorphous As₁₆Si₈Te₇₆", "family": "chalcogenide glasses", "design": {"Ge": 0, "As": 16, "Sb": 0, "Si": 8, "Ga": 0, "chalcogens": {"Te": 100}}, "nominal_atomic_percent": {"As": 16, "Si": 8, "Te": 76.0}, "method": "One small cell of this glass, which a learned potential quenched from the melt. r²SCAN-D3 in the DFT code relaxed the atoms without spin, in a cell whose volume the potential had set, and HSE06 was run on the result. A gap lies between a cell's highest filled and lowest empty levels at Γ. The gap without tail states leaves about four orbitals per hundred atoms out of each band. The formation energy is from the elements' crystals, with no correction. The quench is many orders of magnitude faster than any real melt's, and the glass has no hydrogen or pores, so a deposited film may be denser or lighter. This composition may crystallise or unmix when it is really melted. In tests r²SCAN-D3 lowered the potential's resting cells by 20 to 75 meV/atom, so the potential's structures are approximate.", "check_against_measurements": "None of these values has been checked against measurements.", "atoms_in_the_cell": {"As": 12, "Si": 7, "Te": 59}, "shows_crystalline_order": false, "formation_energy_ev_per_atom": 0.074, "r2scan_gap_ev": 0.354, "r2scan_gap_without_tail_states_ev": 1.097, "hse06_gap_ev": 0.498, "hse06_gap_without_tail_states_ev": 1.448, "relaxation": {"converged": true, "steps": 42, "energy_change_ev": -3.938, "largest_force_left_ev_per_angstrom": 0.047}, "structure_from_the_learned_potential": {"cubic_cell_side_angstrom": 13.92, "positions_angstrom": {"As": [[9.542, 6.62, 10.994], [3.4, 7.082, 13.177], [7.283, 7.749, 10.765], [9.108, 7.863, 5.689], [10.803, 8.821, 11.123], [3.275, 1.484, 9.38], [10.539, 10.991, 4.377], [3.663, 8.258, 1.418], [11.301, 1.124, 12.068], [9.707, 3.208, 9.441], [4.352, 4.886, 10.63], [4.846, 3.942, 6.904]], "Si": [[7.462, 7.666, 3.949], [12.376, 11.02, 5.93], [4.073, 6.276, 2.696], [5.91, 8.848, 0.886], [10.931, 11.664, 13.477], [0.429, 10.72, 1.025], [1.652, 12.17, 4.286]], "Te": [[8.706, 10.44, 6.198], [9.604, 2.268, 1.504], [12.426, 12.308, 1.536], [0.109, 0.257, 4.46], [9.648, 2.081, 7.049], [6.036, 3.409, 9.218], [4.31, 1.37, 12.766], [7.376, 7.124, 13.735], [2.033, 3.678, 10.203], [0.187, 8.332, 1.819], [12.182, 4.786, 4.522], [0.775, 10.458, 12.455], [5.344, 4.505, 1.397], [7.904, 0.03, 11.78], [1.703, 1.675, 2.07], [10.791, 9.137, 13.728], [3.964, 6.888, 8.87], [0.267, 9.408, 9.013], [5.467, 10.778, 13.245], [9.656, 4.435, 12.835], [4.13, 9.06, 11.509], [10.151, 5.687, 8.636], [5.37, 11.551, 9.366], [8.652, 12.634, 0.196], [0.716, 7.301, 13.023], [2.954, 3.525, 0.151], [11.664, 9.572, 7.871], [0.542, 10.004, 4.916], [13.546, 1.73, 13.379], [2.503, 11.881, 1.918], [10.971, 8.449, 3.891], [1.842, 5.241, 3.413], [9.151, 13.476, 8.189], [1.332, 13.623, 9.683], [12.345, 3.138, 1.661], [0.25, 6.795, 9.881], [3.709, 12.592, 5.713], [9.47, 4.621, 5.014], [5.952, 0.307, 1.98], [7.163, 9.895, 2.799], [6.947, 2.463, 12.752], [6.596, 7.416, 8.133], [13.311, 5.802, 7.059], [11.741, 12.564, 11.272], [8.557, 10.038, 10.508], [7.581, 13.349, 4.063], [11.713, 5.644, 0.305], [2.784, 2.29, 6.908], [12.803, 13.317, 6.851], [8.321, 5.798, 2.476], [6.393, 13.665, 7.848], [4.137, 1.523, 3.767], [6.439, 2.534, 5.376], [5.194, 6.973, 4.871], [1.891, 6.403, 5.942], [3.735, 10.407, 7.442], [12.172, 2.474, 9.979], [1.994, 13.076, 12.292], [10.049, 0.615, 3.706]]}}, "structure_relaxed_by_dft": {"cubic_cell_side_angstrom": 13.92, "positions_angstrom": {"As": [[9.997, 7.023, 10.92], [3.377, 7.003, 13.243], [7.647, 7.974, 11.004], [9.214, 7.931, 5.549], [10.896, 9.338, 10.687], [3.281, 0.88, 9.364], [10.752, 11.002, 3.941], [3.951, 8.171, 1.413], [10.831, 1.478, 12.179], [9.384, 3.735, 9.586], [4.2, 4.309, 11.063], [4.782, 3.968, 7.389]], "Si": [[7.497, 7.626, 3.884], [12.577, 11.518, 5.466], [4.108, 6.243, 2.846], [6.173, 8.628, 0.671], [11.13, 11.729, 13.428], [0.683, 10.891, 0.848], [2.008, 12.483, 3.895]], "Te": [[9.09, 10.565, 5.983], [9.056, 1.955, 2.312], [12.676, 12.468, 1.388], [0.732, 0.729, 3.471], [9.282, 2.259, 7.35], [5.752, 2.813, 9.57], [3.897, 13.568, 11.683], [7.538, 6.783, 13.506], [1.993, 3.005, 10.321], [0.401, 8.636, 1.963], [11.502, 4.86, 4.871], [0.888, 10.398, 12.3], [5.108, 4.283, 1.61], [7.923, 13.519, 11.809], [2.529, 1.047, 1.054], [10.874, 9.221, 13.31], [3.978, 6.396, 9.396], [0.696, 10.1, 8.673], [5.693, 10.619, 13.153], [8.965, 3.401, 13.515], [4.352, 8.781, 11.525], [10.072, 6.031, 8.455], [5.08, 11.42, 8.835], [8.899, 12.584, 0.324], [0.724, 7.481, 13.3], [2.417, 3.845, 0.765], [11.983, 10.367, 7.671], [0.82, 10.386, 4.706], [13.021, 2.079, 13.612], [2.935, 11.827, 1.643], [11.199, 8.315, 3.853], [1.769, 5.465, 3.571], [9.379, 13.128, 8.508], [0.829, 13.57, 9.046], [11.965, 2.986, 2.903], [0.27, 7.468, 9.603], [3.897, 13.012, 5.495], [8.797, 4.285, 5.269], [6.375, 0.814, 2.173], [7.334, 9.752, 2.581], [6.68, 1.925, 12.809], [6.758, 6.619, 8.9], [13.497, 6.134, 7.315], [11.784, 12.854, 11.258], [8.572, 10.495, 9.968], [7.1, 13.16, 4.324], [12.114, 4.552, 0.588], [2.43, 2.819, 6.991], [13.037, 0.02, 5.957], [8.076, 5.591, 2.457], [6.652, 13.534, 8.021], [3.56, 2.122, 4.454], [6.082, 2.442, 5.686], [5.296, 6.921, 5.002], [1.933, 6.955, 6.002], [4.61, 10.319, 6.338], [11.796, 3.077, 10.331], [1.008, 13.319, 11.878], [9.746, 0.105, 4.63]]}}, "run_times": ["a learned potential's quench at 0.5 K/ps in LAMMPS, 4 melts to a run, 4 runs (400 atoms): 4,935 to 6,932 s each on 4 vCPUs (AMD EPYC, Intel Xeon).", "a learned potential's quench of 6 small cells in LAMMPS (77 atoms): 183 s on 4 vCPUs (AMD EPYC).", "r²SCAN-D3 relaxation, 6 runs (77 to 82 atoms): 195 to 509 s each on 16 vCPUs (AMD EPYC, Intel Xeon).", "r²SCAN-D3 single point, 6 runs (77 to 82 atoms): 10 to 20 s each on 16 vCPUs (AMD EPYC, Intel Xeon).", "HSE06 single point, 6 runs (77 to 82 atoms): 38 to 60 s each on 16 vCPUs (AMD EPYC, Intel Xeon)."]}